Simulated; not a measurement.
{"series": "On bare MgO(100), M(CH₃)₃ converts the oxide: one Mg atom leaves with CH₃ ligands, and the rest of the reagent stays", "what_changes": "the central atom M", "about": "These values are gathered from the members' own records, and the series may have further members that aren't given here. A pair of members is compared in the methods that have both. The methods disagree on it if two put it in opposite orders, each by more than any stated margin, and it's otherwise too close to tell if one is within that margin. Signs are counted likewise. A percentage is null where the mean size is within the margin. Agreement between methods doesn't show that they're right.", "quantities": [{"quantity": "the energy of the conversion, in eV", "methods_and_checks": ["A model of a step in thermal atomic layer etching. Materials and reagents are varied systematically, so this pair needn't be a known or workable etch. Each value is the energy of its equation's right side less the left, so a large positive one is a very unfavourable step. What isn't in square brackets is a gas. Each gas is the one written molecule, though some would condense or form dimers, as those of Al and Ga do strongly. A conversion counts from the free reagent and the bare surface, so it includes the binding of all that stays. The merely adsorbed reagent may lie far lower, so a negative value doesn't show that the oxide is etched. Plane-wave PAW DFT, with no zero-point terms. Learned potentials proposed the structures, r²SCAN+rVV10 converged them, and any other method is a single point on those. RPBE has no dispersion term, so can put a state that dispersion binds, as it does a large adsorbed molecule, far too high. This sort of step hasn't been checked against measurements on surfaces. With two or more ligands on the atom, one search alone can miss a far lower form. "], "members": [{"member": "Al", "note": "[surface] + Al(CH₃)₃ → [converted surface, 1 CH₃] + Mg(CH₃)₂.", "r²SCAN+rVV10": 1.16, "HSE06-D3(BJ)": 1.12, "rev-vdW-DF2": 1.04, "RPBE": 1.19, "ωB97M-V": 1.02}, {"member": "B", "note": "[surface] + B(CH₃)₃ → [converted surface, 1 CH₃] + Mg(CH₃)₂.", "r²SCAN+rVV10": 4.38, "HSE06-D3(BJ)": 4.4, "rev-vdW-DF2": 4.03, "RPBE": 3.95, "ωB97M-V": 4.2}, {"member": "Ga", "note": "[surface] + Ga(CH₃)₃ → [converted surface, 1 CH₃] + Mg(CH₃)₂.", "r²SCAN+rVV10": 2.81, "HSE06-D3(BJ)": 2.85, "rev-vdW-DF2": 2.69, "RPBE": 2.85, "ωB97M-V": 2.76}, {"member": "In", "note": "[surface] + In(CH₃)₃ → [converted surface, 1 CH₃] + Mg(CH₃)₂.", "r²SCAN+rVV10": 2.19, "HSE06-D3(BJ)": 2.26, "rev-vdW-DF2": 2.24, "RPBE": 2.5, "ωB97M-V": 2.21}], "agreement": {"margin": 0.03, "all methods but RPBE": {"on_each_member's_sign": {"agree": 4, "disagree": 0}, "on_each_pair's_order": {"agree": 6, "disagree": 0}}, "all methods": {"on_each_member's_sign": {"agree": 4, "disagree": 0}, "on_each_pair's_order": {"agree": 6, "disagree": 0}}, "HSE06-D3(BJ) against r²SCAN+rVV10": {"on_each_member's_sign": {"agree": 4, "disagree": 0}, "on_each_pair's_order": {"agree": 6, "disagree": 0}, "mean_difference": 0.0225, "mean_absolute_difference_as_percent_of_the_mean_size": 1.6, "mean_absolute_difference_in_changes_between_members_as_percent_of_their_mean_size": 3.4}, "rev-vdW-DF2 against r²SCAN+rVV10": {"on_each_member's_sign": {"agree": 4, "disagree": 0}, "on_each_pair's_order": {"agree": 6, "disagree": 0}, "mean_difference": -0.135, "mean_absolute_difference_as_percent_of_the_mean_size": 6.1, "mean_absolute_difference_in_changes_between_members_as_percent_of_their_mean_size": 11.7}, "ωB97M-V against r²SCAN+rVV10": {"on_each_member's_sign": {"agree": 4, "disagree": 0}, "on_each_pair's_order": {"agree": 6, "disagree": 0}, "mean_difference": -0.0875, "mean_absolute_difference_as_percent_of_the_mean_size": 3.7, "mean_absolute_difference_in_changes_between_members_as_percent_of_their_mean_size": 6.7}, "RPBE against r²SCAN+rVV10": {"on_each_member's_sign": {"agree": 4, "disagree": 0}, "on_each_pair's_order": {"agree": 6, "disagree": 0}, "mean_difference": -0.0125, "mean_absolute_difference_as_percent_of_the_mean_size": 7.7, "mean_absolute_difference_in_changes_between_members_as_percent_of_their_mean_size": 21.7}}}]}